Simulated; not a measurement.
{"material": "P6/mmm ThIr₅(10-10) on P-4m2 Si₃Ge(210) [diamond structure (310)]", "family": "metals on semiconductors and insulators", "design": {"substrate": "Si3Ge", "film": "ThIr5", "fit": 1}, "method": "One abrupt interface between two stoichiometric slabs in vacuum, at 0 K, with the film strained to the substrate. Indices are on the axes of each space group's standard setting. Each crystal was relaxed beforehand in r²SCAN+rVV10 in VASP. The learned potential PET-MAD ranked its faces and endings, and with D3 chose the arrangement, and but for magnetic metals and some other magnets set the film's thinning and inner displacements and each slab's far face, which DFT holds as they are. r²SCAN+rVV10 in our DFT code (PAW, 480 eV, dipole correction) relaxed up to 6 Å on each side of the interface, and the same atoms of each slab alone, for up to three pairs of endings. The values are those of the pair with the highest work of separation less the cost of its two cuts, which is the potential's less what the bare slabs gain in DFT. Band edges are those of the unstrained bulk crystals in HSE06, plus any spin–orbit shift from r²SCAN in VASP, lined up by the atoms' potentials in each slab's middle, and followed to the interface along any field there.", "check_against_measurements": {"summary": "The barriers were compared with published measurements on 249 pairs, whatever face was measured and with a pair's two barriers related by its measured gap, and were 0.45 eV off for electrons and 0.53 for holes (root mean square), with the largest misses on wide gaps. Their differences between two substrates under one metal beat predicting none, though for electrons only narrowly without the gaps of over 5 eV, but those between two metals on one substrate didn't: they were 0.44 eV off against 0.38, though 70% of those measured at 0.2 eV or more had the right sign. The works were compared with those of 62 pairs, mostly from liquid drops on ceramics or glass and then raised by 28% (the median by which the solid metals' calculated surface energies exceed their liquids' measured surface tensions), and were 0.76 J/m² too high on average, most of all on nitrides, SiC and diamond, and their differences were worse than predicting none (1.04 against 0.54 J/m²). The dipole is unchecked. Where two metals' barriers were calculated to differ by 0.65 eV or more, the measured difference was typically a third of that, so a ranking of metals is the calculation's, and may not hold in real contacts. The 25 electron barriers that were calculated at 0.6 eV or less, with 1.5 eV or more for holes, were 0.5 eV too low on average. About a fifth of the library was added after this comparison: most of its magnets, ordered alloys and semimetals, every crystal of over 24 atoms, and those with Pr, Nd or a noble gas. Eleven electron barriers with those metals, seven of them Cr's, were then 0.77 eV off, or 0.43 without Cr on BN, which was 2.2 eV too low. Three more were stopped unfinished.", "properties": {"electron barrier": {"bar": "missed, with an error in a change of substrate of 0.63 eV, against a bar of 0.40 and 1.31 for predicting no change", "least_change_taken_as_resolved": "0.65 eV"}, "hole barrier": {"bar": "missed, with an error in a change of substrate of 0.80 eV, against a bar of 0.40 and 1.71 for predicting no change", "least_change_taken_as_resolved": "0.8 eV"}}, "failed": {"a barrier's change between two metals on one substrate": "an error of 0.44 eV, against a bar of 0.40 and 0.38 for predicting no change", "work of separation": "an error in a change of 1.04 J/m², against a bar of 0.45 and 0.54 for predicting no change"}}, "known_limit": "Against measurements of liquid metals on crystals with a gap, this method's works of separation did worse than predicting no change. They are those of ideal, clean faces, and can be many times the measured ones, above all on diamond, SiC and nitrides.", "warnings": ["Under this face, Si₃Ge's ordered cell has planes with unlike shares of Si and Ge, where a random alloy's are alike. So its bare levels and the values belong to this ordering and ending, and needn't be the alloy's.", "Si₃Ge is a small ordered cell, which stands for a crystal whose mixed atoms are usually disordered. Its gap and band edges may differ from a random one's by a few tenths of an eV.", "Nothing tests how far the two crystals would react in time, or whether this interface could be grown. Other faces, endings or oxygen contents can give very different values."], "caution": "Some of these results are doubtful; see the notes after them.", "substrate": {"formula": "Si3Ge", "space_group": "P-4m2", "lattice_lengths_A": [3.868, 3.868, 5.496], "face": "(210)", "cells_in_the_ending": 1, "outer_planes_before_relaxing": "Si, SiGe at 0.9 Å, Si₂ at 1.7 Å, SiGe at 2.6 Å (the cut goes through a plane of Si₂, and leaves it partly filled, with Si)", "on_the_relaxed_bare_face": "each element's outermost atom lies at a depth of 0.0 Å for Ge and 0.2 Å for Si", "hse06_gap_eV": 0.82, "r2scan_rvv10_gap_without_spin_orbit_coupling_eV": 0.47, "spin_orbit_coupling_included": true, "bare_ionisation_energy_eV": 5.24, "bare_electron_affinity_eV": 4.42}, "film": {"formula": "ThIr5", "space_group": "P6/mmm", "lattice_lengths_A": [5.281, 5.281, 4.333], "face": "(10-10)", "cells_in_the_ending": 1, "outer_planes_before_relaxing": "Ir, Ir₂ at 0.8 Å, Ir at 1.5 Å", "on_the_relaxed_bare_face": "each element's outermost atom lies at a depth of 0.0 Å for Ir and 2.7 Å for Th", "note": "The lattice lengths are the unstrained crystal's, and the bare levels the strained film's.", "bare_work_function_eV": 5.64}, "fit": "2 cells of ThIr₅(10-10) on 1 of Si₃Ge(210), with [1-210] along [001], in 47.5 Å² and 94 atoms; the film is strained by +4.1% and −0.2% in the plane and −2.7% along its normal", "values": {"electron_barrier_eV": 0.52, "hole_barrier_eV": 0.31, "work_of_separation_J_per_m2": 3.88, "shortest_distance_across_A": 2.31, "interface_dipole_eV": 0.71}, "standard_errors": {}, "definitions": {"electron_barrier_eV": "The substrate's conduction edge less the Fermi level.", "hole_barrier_eV": "The Fermi level less the substrate's valence edge.", "work_of_separation_J_per_m2": "The energy to part the interface into two relaxed slabs, with the film still strained.", "shortest_distance_across_A": "The shortest distance between an atom of the substrate and one of the film.", "interface_dipole_eV": "How far joining raises the film's levels against the substrate's, from where a common vacuum level puts them."}, "search": ["the learned potential PET-MAD, with D3's dispersion, relaxed 64 placings of 2 pairs of endings, and has a work of separation of 4.27 J/m² for this one", "Si₃Ge ends, before relaxing and in one cell of its face, in Si, SiGe at 0.9 Å, Si₂ at 1.7 Å, SiGe at 2.6 Å (the cut goes through a plane of Si₂, and leaves it partly filled, with Si)", "ThIr₅ ends, before relaxing and in one cell of its face, in Ir, Ir₂ at 0.8 Å, Ir at 1.5 Å", "Si₃Ge's indices are on its ordered cell's axes, and its (210) is the (310) face of its parent diamond structure", "the far face of Si₃Ge, away from the interface, is capped with hydrogen, which the count of atoms includes"], "other_endings": ["in the same DFT with ThIr₅ ending in ThIr, Ir at 1.5 Å, Ir₂ at 2.3 Å, which ranks 0.46 J/m² behind: electron barrier 0.56 eV, hole barrier 0.27 eV, dipole −1.41 eV and work of separation 3.36 J/m², with a bare work function of 3.56 eV for ThIr₅ and Ir–Si nearest across (its joined cell's furthest atom, of Ge, moved 1.06 Å; less sure, for a rearranged bare slab, the start of a reaction or of mixing and a slab that may have changed form)"], "bonding": "shortest distance across 2.31 Å (Ir–Si, the film's atom first); contacts within 1.17 times their covalent radii and 0.7 Å of both atoms' shortest: Ir–Si 27.3 per nm² at 2.31–2.88 Å, Ir–Ge 6.3 per nm² at 2.40–2.91 Å", "structure": {"cell_A": [[5.496, 0.0, 0.0], [0.0, 8.649, 0.0], [0.0, 0.0, 50.4]], "symbols": "Si Ge Si Si Si Ge Si Si Si Ge Si Si Si Ge Si Si Si Ge Si Si Si Ge Si Si Si Ge Si Si Si Ge Si Si Si Ge Si Si Si Ge Si Si Si Ge Si Si Si Ge Si Si Si Ge Si Si H H H H H H Th Ir Ir Ir Ir Ir Th Ir Ir Ir Ir Ir Th Ir Ir Ir Ir Ir Th Ir Ir Ir Ir Ir Th Ir Ir Ir Ir Ir Th Ir Ir Ir Ir Ir", "substrate_atoms": 58, "positions_from_the_learned_potential_A": [[2.99, 4.6, 8.44], [0.11, 1.83, 9.29], [1.39, 6.06, 9.33], [2.69, 7.75, 10.26], [4.09, 3.45, 10.17], [5.5, 5.16, 11.05], [1.4, 0.88, 11.05], [2.75, 2.6, 11.91], [4.1, 6.9, 11.93], [5.49, 0.0, 12.78], [1.41, 4.33, 12.78], [2.75, 6.05, 13.65], [4.08, 1.73, 13.64], [0.0, 3.46, 14.51], [1.4, 7.78, 14.51], [2.75, 0.86, 15.37], [4.09, 5.19, 15.37], [0.0, 6.92, 16.24], [1.4, 2.59, 16.24], [2.75, 4.32, 17.1], [4.09, 0.0, 17.1], [0.0, 1.73, 17.97], [1.4, 6.05, 17.97], [2.75, 7.78, 18.83], [4.09, 3.46, 18.83], [0.0, 5.19, 19.7], [1.4, 0.86, 19.7], [2.75, 2.59, 20.56], [4.09, 6.92, 20.56], [0.0, 0.0, 21.43], [1.4, 4.32, 21.43], [2.75, 6.05, 22.29], [4.09, 1.73, 22.29], [0.0, 3.46, 23.16], [1.4, 7.78, 23.16], [2.75, 0.86, 24.02], [4.09, 5.19, 24.02], [0.0, 6.92, 24.89], [1.4, 2.59, 24.89], [2.68, 4.38, 25.71], [4.1, 8.64, 25.76], [0.03, 1.69, 26.64], [1.38, 6.12, 26.68], [2.82, 7.81, 27.55], [4.09, 3.47, 27.32], [5.35, 5.2, 28.3], [1.45, 0.88, 28.41], [3.01, 2.78, 29.22], [3.89, 6.85, 29.47], [0.6, 7.79, 29.92], [1.33, 4.33, 29.95], [4.5, 1.78, 30.64], [4.03, 5.46, 7.8], [2.48, 3.71, 7.37], [4.93, 0.76, 8.45], [1.05, 2.55, 8.34], [0.54, 6.64, 8.26], [3.54, 8.23, 9.14], [2.06, 1.87, 42.69], [4.4, 4.02, 43.03], [4.74, 1.86, 41.62], [3.4, 4.03, 40.65], [0.63, 4.02, 40.97], [1.89, 1.86, 39.92], [4.64, 1.87, 38.52], [1.69, 4.02, 38.55], [1.95, 1.86, 37.08], [0.66, 4.02, 36.16], [3.42, 4.02, 36.5], [4.72, 1.86, 35.52], [2.15, 1.87, 34.06], [4.41, 4.16, 34.09], [4.99, 1.87, 32.89], [3.37, 3.81, 31.66], [0.68, 4.12, 32.15], [1.37, 1.79, 30.63], [2.06, 6.19, 42.69], [4.4, 8.34, 43.03], [4.74, 6.18, 41.62], [3.4, 8.35, 40.65], [0.63, 8.35, 40.97], [1.89, 6.18, 39.92], [4.64, 6.19, 38.52], [1.69, 8.35, 38.55], [1.95, 6.18, 37.08], [0.66, 8.35, 36.16], [3.42, 8.35, 36.5], [4.72, 6.18, 35.67], [1.96, 6.13, 34.13], [4.45, 8.2, 34.1], [4.56, 6.16, 32.37], [3.43, 8.55, 31.71], [0.78, 8.24, 32.27], [2.25, 6.23, 31.03]], "relaxed_positions_A": [[2.99, 4.6, 8.44], [0.11, 1.83, 9.29], [1.39, 6.06, 9.33], [2.69, 7.75, 10.26], [4.09, 3.45, 10.17], [5.5, 5.16, 11.05], [1.4, 0.88, 11.05], [2.75, 2.6, 11.91], [4.1, 6.9, 11.93], [5.49, 0.0, 12.78], [1.41, 4.33, 12.78], [2.75, 6.05, 13.65], [4.08, 1.73, 13.64], [0.0, 3.46, 14.51], [1.4, 7.78, 14.51], [2.75, 0.86, 15.37], [4.09, 5.19, 15.37], [0.0, 6.92, 16.24], [1.4, 2.59, 16.24], [2.75, 4.32, 17.1], [4.09, 0.0, 17.1], [0.0, 1.73, 17.97], [1.4, 6.05, 17.97], [2.75, 7.78, 18.83], [4.09, 3.46, 18.83], [0.0, 5.19, 19.7], [1.4, 0.86, 19.7], [2.75, 2.59, 20.56], [4.09, 6.92, 20.56], [0.0, 0.0, 21.43], [1.4, 4.32, 21.43], [2.75, 6.05, 22.29], [4.09, 1.73, 22.29], [0.0, 3.46, 23.16], [1.4, 7.78, 23.16], [2.75, 0.86, 24.02], [4.09, 5.19, 24.02], [0.0, 6.92, 24.89], [1.4, 2.59, 24.89], [2.67, 4.38, 25.71], [4.11, 8.64, 25.76], [0.04, 1.69, 26.65], [1.38, 6.12, 26.67], [2.82, 7.83, 27.55], [4.08, 3.46, 27.31], [5.35, 5.18, 28.32], [1.44, 0.89, 28.44], [2.99, 2.75, 29.22], [3.91, 6.89, 29.46], [0.66, 7.73, 29.91], [1.4, 4.36, 29.94], [4.48, 1.77, 30.64], [4.03, 5.46, 7.8], [2.48, 3.71, 7.37], [4.93, 0.76, 8.45], [1.05, 2.55, 8.34], [0.54, 6.64, 8.26], [3.54, 8.23, 9.14], [2.1, 1.86, 42.73], [4.44, 4.01, 43.08], [4.77, 1.85, 41.67], [3.44, 4.01, 40.69], [0.67, 4.01, 41.01], [1.93, 1.85, 39.96], [4.68, 1.86, 38.57], [1.73, 4.01, 38.6], [1.99, 1.85, 37.13], [0.7, 4.01, 36.2], [3.45, 4.01, 36.55], [4.76, 1.85, 35.54], [2.19, 1.88, 34.08], [4.47, 4.11, 34.14], [5.04, 1.86, 32.88], [3.4, 3.81, 31.69], [0.67, 4.15, 32.12], [1.37, 1.8, 30.7], [2.1, 6.18, 42.73], [4.44, 8.33, 43.08], [4.77, 6.17, 41.67], [3.44, 8.34, 40.69], [0.67, 8.34, 41.01], [1.93, 6.17, 39.96], [4.68, 6.18, 38.57], [1.73, 8.33, 38.6], [1.99, 6.17, 37.13], [0.7, 8.34, 36.2], [3.45, 8.34, 36.55], [4.75, 6.17, 35.69], [1.99, 6.13, 34.16], [4.5, 8.24, 34.16], [4.56, 6.16, 32.43], [3.45, 8.56, 31.76], [0.78, 8.21, 32.26], [2.31, 6.24, 31.05]], "largest_force_eV_per_A": 0.052}, "notes_on_the_results": {"warnings": ["Si₃Ge's bare levels, and so the dipole, are those of its partly filled plane, and may be far from a real surface's. So may the line-up, where the crystals hardly bond.", "The crystals have begun to react or mix, and the values include that. These atoms have lost at least half of their shortest bonds to their own crystal, and are bonded to the other: 1 Si of Si₃Ge (from Ge to Ir).", "Alone, the slab of Si₃Ge has rearranged, moving an atom of Si by 1.2 Å. Its bare levels are that slab's, and the work is measured against it."]}, "run_times": ["structure search with the learned potential PET-MAD and D3 (94 atoms): 217 s on 16 vCPUs (AMD EPYC).", "r²SCAN+rVV10 potentials and edges of a bulk crystal in our DFT code (4 atoms): 4 s on 16 vCPUs (AMD EPYC).", "HSE06 band edges of a bulk crystal in our DFT code (4 atoms): 7 s on 16 vCPUs (AMD EPYC).", "r²SCAN+rVV10 relaxation of a slab in our DFT code, 5 runs (36 to 94 atoms): 78 to 260 s each on 16 vCPUs (AMD EPYC).", "r²SCAN+rVV10 single point of a slab in our DFT code, 5 runs (36 to 94 atoms): 34 to 362 s each on 16 vCPUs (AMD EPYC, Intel Xeon)."]}